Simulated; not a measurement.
{"formula": "Ni7GaP2", "space_group": "I4/mmm", "property": "Bader charges", "method": {"name": "r²SCAN, with Bader's analysis of the density", "program": "our DFT code", "known_error": "In our tests on over 100 crystals, our DFT code's and VASP's mean charges of an element differed by 0.01 e in the median, and by about 0.3 e at most, in perchlorates, where our DFT code's match a calculation with all the electrons."}, "notes": ["Sites are numbered by element in the order of the structure's list, and are given only where an element's atoms differ by 0.05 e or more.", "A Bader charge is not an oxidation state: in a salt it's usually smaller, and in an alloy it also counts how the atoms share the space.", "Our own script averages the atoms' charges, and gives any maximum of the density on a bond between two like atoms of a non-metal or metalloid to those atoms.", "Electrons between the atoms, as in an electride, count as an atom's unless the density has a maximum there."], "structure": {"cell": {"a": 3.606, "c": 17.544}, "sites": [["Ni", "2a", 0, 0, 0], ["Ni", "4d", 0, 0.5, 0.25], ["Ni", "8g", 0, 0.5, 0.1007], ["Ga", "2b", 0, 0, 0.5], ["P", "4e", 0, 0, 0.172]], "relaxed_in": "r²SCAN", "starting_structure": "a guess, made by putting other elements into another crystal's structure, and relaxing or resizing it with learned potentials"}, "values": {"mean_charges_e": {"Ni": 0.04, "Ga": 0.43, "P": -0.36}, "charges_of_unlike_sites_e": {"Ni1": -0.11, "Ni2": 0.22, "Ni3": -0.01}, "mean_basin_volumes_Å3": {"Ni": 11.0, "Ga": 11.4, "P": 12.8}}, "ground_state": {"method": "r²SCAN", "program": "our DFT code", "energy_above_hull_meV_per_atom": 8, "magnetic_order": "none"}, "run_times": {"this_property": ["Our DFT code, r²SCAN single point with Bader charges (10 atoms, 800 k-points): 32 s on 4 vCPUs (AMD EPYC)."]}}